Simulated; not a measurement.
{"formula": "Ca5PoSe4", "space_group": "I4/m", "property": "band gap", "method": {"name": "HSE06, without phonons or spin–orbit coupling, but for the values that name the coupling", "program": "dft", "known_error": "We have no test against measurement on compounds of Po or At, and in our tests on 56 of Tl, Pb or Bi, HSE06 without spin–orbit coupling missed the measured gap by 0.5 eV on average, and was usually too wide."}, "notes": ["HSE06's band edges were sought on its k-mesh, at points where the ground state's bands lie at or near their edges, and where its own levels pointed to a narrower gap. So a place that symmetry doesn't fix is usually taken from those bands, and is only rough.", "The change that spin–orbit coupling makes to the gap is from HSE06 made self-consistent with it.", "In our tests on 16 gaps under 4 eV, HSE06 with the coupling was 0.2 eV narrower than measured on average, and it can be 1 eV narrower in an ionic crystal.", "Coordinates of k are in the reciprocal axes of the conventional cell.", "The remaining notes are on the crystal's structure and ground state.", "Nearly all the compounds of Po from which the hull is built are copies of like elements' compounds, so a missing competing phase is likelier than usual."], "values": {"band_gap_eV": 2.68, "gap_type": "indirect", "valence_top_at": "Γ", "conduction_bottom_at": "zone-boundary point k = (0.5, 0.5, 0)", "least_direct_gap_eV": 3.15, "least_direct_gap_at": "near k = (0.5, 0.33, 0)", "band_gap_with_spin_orbit_eV": 2.26, "least_direct_gap_with_spin_orbit_eV": 2.67}, "structure": {"cell": {"a": 9.529, "c": 6.056}, "sites": [["Ca", "2a", 0, 0, 0], ["Ca", "8h", 0.1866, 0.3935, 0], ["Po", "2b", 0, 0, 0.5], ["Se", "8h", 0.1034, 0.6986, 0]], "relaxed_in": "r²SCAN+rVV10", "starting_structure": "a guess, made by putting other elements into another crystal's structure, with its cell estimated from like compounds, by learned potentials and a fit to DFT's volumes"}, "ground_state": {"method": "r²SCAN+rVV10", "program": "dft", "energy_above_hull_meV_per_atom": 36, "band_gap_eV": 2.21, "band_gap_with_spin_orbit_eV": 1.83, "magnetic_order": "none"}, "run_times": {"this_property": ["HSE06 single point with band energies, 2 runs (10 atoms): 25 s (3×3×3 k-mesh, bands at 2 k-points) and 27 s (45 k-points, bands at 3 k-points) on 16 vCPUs (Intel Xeon).", "HSE06+SOC single point with band energies (10 atoms, 3×3×3 k-mesh, bands at 2 k-points): 1.9 min on 32 vCPUs (AMD EPYC).", "Together these used 74 vCPU-minutes."]}}